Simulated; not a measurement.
{"material": "P6₃/mmc Ti₃Al(10-10) on C2/c Ta₂O₅(100)", "family": "metals on semiconductors and insulators", "design": {"substrate": "Ta2O5", "film": "Ti3Al", "fit": 1}, "method": "One abrupt interface between two stoichiometric slabs in vacuum, at 0 K, with the film strained to the substrate. Indices are on the axes of each space group's standard setting. Each crystal was relaxed beforehand in r²SCAN+rVV10 in VASP. The learned potential PET-MAD ranked its faces and endings, and with D3 chose the arrangement, and but for magnetic metals and some other magnets set the film's thinning and inner displacements and each slab's far face, which DFT holds as they are. r²SCAN+rVV10 in our DFT code (PAW, 480 eV, dipole correction) relaxed up to 6 Å on each side of the interface, and the same atoms of each slab alone, for up to three pairs of endings. The values are those of the pair with the highest work of separation less the cost of its two cuts, which is the potential's less what the bare slabs gain in DFT. Band edges are those of the unstrained bulk crystals in HSE06, plus any spin–orbit shift from r²SCAN in VASP, lined up by the atoms' potentials in each slab's middle, and followed to the interface along any field there.", "check_against_measurements": {"summary": "The barriers were compared with published measurements on 249 pairs, whatever face was measured and with a pair's two barriers related by its measured gap, and were 0.45 eV off for electrons and 0.53 for holes (root mean square), with the largest misses on wide gaps. Their differences between two substrates under one metal beat predicting none, though for electrons only narrowly without the gaps of over 5 eV, but those between two metals on one substrate didn't: they were 0.44 eV off against 0.38, though 70% of those measured at 0.2 eV or more had the right sign. The works were compared with those of 62 pairs, mostly from liquid drops on ceramics or glass and then raised by 28% (the median by which the solid metals' calculated surface energies exceed their liquids' measured surface tensions), and were 0.76 J/m² too high on average, most of all on nitrides, SiC and diamond, and their differences were worse than predicting none (1.04 against 0.54 J/m²). The dipole is unchecked. Where two metals' barriers were calculated to differ by 0.65 eV or more, the measured difference was typically a third of that, so a ranking of metals is the calculation's, and may not hold in real contacts. The 25 electron barriers that were calculated at 0.6 eV or less, with 1.5 eV or more for holes, were 0.5 eV too low on average. About a fifth of the library was added after this comparison: most of its magnets, ordered alloys and semimetals, every crystal of over 24 atoms, and those with Pr, Nd or a noble gas. Eleven electron barriers with those metals, seven of them Cr's, were then 0.77 eV off, or 0.43 without Cr on BN, which was 2.2 eV too low. Three more were stopped unfinished.", "properties": {"electron barrier": {"bar": "missed, with an error in a change of substrate of 0.63 eV, against a bar of 0.40 and 1.31 for predicting no change", "least_change_taken_as_resolved": "0.65 eV"}, "hole barrier": {"bar": "missed, with an error in a change of substrate of 0.80 eV, against a bar of 0.40 and 1.71 for predicting no change", "least_change_taken_as_resolved": "0.8 eV"}}, "failed": {"a barrier's change between two metals on one substrate": "an error of 0.44 eV, against a bar of 0.40 and 0.38 for predicting no change", "work of separation": "an error in a change of 1.04 J/m², against a bar of 0.45 and 0.54 for predicting no change"}}, "known_limit": "Against measurements of liquid metals on crystals with a gap, this method's works of separation did worse than predicting no change. They are those of ideal, clean faces, and can be many times the measured ones, above all on diamond, SiC and nitrides. Our DFT code often warns that a k-mesh, which is shifted off Γ, lacks the crystal's symmetry. For 107 bulk crystals with that warning, the HSE06 gaps were within 0.1 eV of VASP's. Its effect on the slabs is untested.", "warnings": ["This is the B form of Ta₂O₅, which is made under pressure, and not the form of usual films.", "Nothing tests how far the two crystals would react in time, or whether this interface could be grown. Other faces, endings or oxygen contents can give very different values."], "caution": "Some of these results are doubtful; see the notes after them.", "substrate": {"formula": "Ta2O5", "space_group": "C2/c", "lattice_lengths_A": [12.798, 4.838, 5.511], "face": "(100)", "cells_in_the_ending": 1, "outer_planes_before_relaxing": "O₂, Ta₂ at 0.8 Å, O₂ at 1.2 Å, O₂ at 2.5 Å", "on_the_relaxed_bare_face": "each element's outermost atom lies at a depth of 0.0 Å for O and 0.8 Å for Ta", "hse06_gap_eV": 4.69, "r2scan_rvv10_gap_without_spin_orbit_coupling_eV": 3.68, "spin_orbit_coupling_included": true, "bare_ionisation_energy_eV": 8.86, "bare_electron_affinity_eV": 4.18}, "film": {"formula": "Ti3Al", "space_group": "P6_3/mmc", "lattice_lengths_A": [5.74, 5.74, 4.624], "face": "(10-10)", "cells_in_the_ending": 1, "outer_planes_before_relaxing": "Ti₂, TiAl at 0.8 Å, TiAl at 2.5 Å", "on_the_relaxed_bare_face": "each element's outermost atom lies at a depth of 0.0 Å for Ti and 0.6 Å for Al", "note": "The lattice lengths are the unstrained crystal's, and the bare levels the strained film's.", "bare_work_function_eV": 3.54}, "fit": "1 cell of Ti₃Al(10-10) on 1 of Ta₂O₅(100), with [0001] along [010], in 26.7 Å² and 66 atoms; the film is strained by +4.6% and −4.0% in the plane and +0.6% along its normal", "values": {"electron_barrier_eV": 0.47, "hole_barrier_eV": 4.21, "work_of_separation_J_per_m2": 3.23, "shortest_distance_across_A": 1.96, "interface_dipole_eV": -1.11}, "standard_errors": {}, "definitions": {"electron_barrier_eV": "The substrate's conduction edge less the Fermi level.", "hole_barrier_eV": "The Fermi level less the substrate's valence edge.", "work_of_separation_J_per_m2": "The energy to part the interface into two relaxed slabs, with the film still strained.", "shortest_distance_across_A": "The shortest distance between an atom of the substrate and one of the film.", "interface_dipole_eV": "How far joining raises the film's levels against the substrate's, from where a common vacuum level puts them."}, "search": ["the learned potential PET-MAD, with D3's dispersion, relaxed 32 placings of 2 pairs of endings, and has a work of separation of 3.49 J/m² for this one", "Ta₂O₅ ends, before relaxing and in one cell of its face, in O₂, Ta₂ at 0.8 Å, O₂ at 1.2 Å, O₂ at 2.5 Å", "Ti₃Al ends, before relaxing and in one cell of its face, in Ti₂, TiAl at 0.8 Å, TiAl at 2.5 Å"], "other_endings": ["in the same DFT with Ti₃Al ending in TiAl, Ti₂ at 0.8 Å, Ti₂ at 2.5 Å, which ranks 0.63 J/m² behind: electron barrier 0.26 eV, hole barrier 4.43 eV, dipole −0.25 eV and work of separation 2.50 J/m², with a bare work function of 4.19 eV for Ti₃Al and Al–O nearest across (its joined cell's furthest atom, of Ta, moved 1.19 Å; less sure, for charge in r²SCAN's own bands and the start of a reaction or of mixing)"], "bonding": "shortest distance across 1.96 Å (Ti–O, the film's atom first); contacts within 1.17 times their covalent radii and 0.7 Å of both atoms' shortest: Ti–O 26.3 per nm² at 1.96–2.14 Å, Al–O 3.8 per nm² at 1.98 Å", "structure": {"cell_A": [[4.838, 0.0, 0.0], [0.0, 5.511, 0.0], [0.0, 0.0, 44.8]], "symbols": "O O Ta Ta O O O O O O Ta Ta O O O O Ta Ta O O O O O O Ta Ta O O O O Ta Ta O O O O O O Ta Ta O O Ti Ti Al Ti Ti Al Ti Ti Ti Ti Al Ti Ti Al Ti Ti Ti Ti Al Ti Ti Al Ti Ti", "substrate_atoms": 42, "positions_from_the_learned_potential_A": [[0.14, 5.14, 6.63], [4.69, 2.39, 6.63], [1.07, 3.65, 7.44], [3.75, 0.89, 7.44], [2.27, 2.12, 7.45], [2.56, 4.88, 7.45], [4.34, 0.99, 9.23], [0.49, 3.74, 9.24], [2.7, 2.86, 10.57], [2.14, 0.11, 10.57], [3.64, 1.34, 10.97], [1.2, 4.09, 10.97], [4.49, 5.05, 11.78], [0.35, 2.29, 11.78], [2.77, 1.22, 12.89], [2.07, 3.98, 12.89], [3.61, 4.94, 13.7], [1.23, 2.19, 13.7], [4.56, 3.41, 14.09], [0.27, 0.66, 14.09], [1.96, 2.55, 15.44], [2.88, 5.3, 15.44], [0.27, 4.44, 16.78], [4.56, 1.68, 16.78], [1.23, 2.91, 17.17], [3.61, 0.15, 17.17], [2.07, 1.12, 17.98], [2.77, 3.88, 17.98], [0.28, 2.73, 19.08], [4.59, 5.5, 19.07], [1.17, 1.05, 19.88], [3.66, 3.76, 19.85], [2.46, 5.27, 20.52], [2.46, 2.46, 20.42], [4.62, 3.98, 21.55], [0.13, 1.26, 21.54], [2.32, 1.4, 22.88], [2.13, 4.21, 22.89], [3.51, 5.49, 22.45], [0.95, 2.74, 22.91], [4.21, 2.78, 23.97], [4.48, 0.03, 24.15], [0.67, 1.53, 38.17], [0.67, 4.05, 38.17], [3.09, 0.03, 37.47], [3.1, 2.79, 37.26], [0.68, 0.03, 35.9], [0.67, 2.79, 35.73], [3.09, 1.42, 34.9], [3.09, 4.16, 34.9], [0.68, 4.16, 33.26], [0.67, 1.42, 33.26], [3.09, 2.79, 32.42], [3.09, 0.03, 32.33], [0.68, 2.79, 30.84], [0.67, 0.03, 30.75], [3.09, 4.18, 29.9], [3.1, 1.4, 29.91], [0.69, 1.39, 28.27], [0.68, 4.18, 28.27], [3.09, 0.03, 27.39], [3.11, 2.79, 27.38], [0.67, 0.04, 25.8], [0.76, 2.78, 25.85], [3.02, 1.43, 24.88], [3.02, 4.15, 24.86]], "relaxed_positions_A": [[0.14, 5.14, 6.63], [4.69, 2.39, 6.63], [1.07, 3.65, 7.44], [3.75, 0.89, 7.44], [2.27, 2.12, 7.45], [2.56, 4.88, 7.45], [4.34, 0.99, 9.23], [0.49, 3.74, 9.24], [2.7, 2.86, 10.57], [2.14, 0.11, 10.57], [3.64, 1.34, 10.97], [1.2, 4.09, 10.97], [4.49, 5.05, 11.78], [0.35, 2.29, 11.78], [2.77, 1.22, 12.89], [2.07, 3.98, 12.89], [3.61, 4.94, 13.7], [1.23, 2.19, 13.7], [4.56, 3.41, 14.09], [0.27, 0.66, 14.09], [1.96, 2.55, 15.44], [2.88, 5.3, 15.44], [0.27, 4.44, 16.78], [4.56, 1.68, 16.78], [1.23, 2.91, 17.17], [3.61, 0.15, 17.17], [2.07, 1.12, 17.98], [2.77, 3.88, 17.98], [0.32, 2.76, 19.04], [4.56, 5.52, 19.06], [1.14, 1.11, 19.84], [3.67, 3.8, 19.95], [2.36, 5.28, 20.44], [2.44, 2.47, 20.51], [4.8, 3.76, 21.63], [0.16, 1.16, 21.55], [2.39, 1.24, 22.92], [2.29, 4.04, 22.89], [3.58, 5.33, 22.22], [1.04, 2.59, 22.9], [4.34, 2.62, 24.11], [4.37, -0.14, 24.12], [0.62, 1.38, 38.08], [0.62, 3.9, 38.08], [3.04, -0.11, 37.39], [3.04, 2.64, 37.18], [0.62, -0.11, 35.82], [0.62, 2.64, 35.64], [3.03, 1.27, 34.82], [3.04, 4.01, 34.82], [0.62, 4.01, 33.18], [0.62, 1.27, 33.18], [3.04, 2.64, 32.33], [3.03, -0.11, 32.24], [0.62, 2.64, 30.76], [0.62, -0.11, 30.67], [3.03, 4.03, 29.82], [3.04, 1.25, 29.82], [0.58, 1.24, 28.16], [0.58, 4.03, 28.16], [3.02, -0.12, 27.35], [2.98, 2.64, 27.33], [0.68, -0.1, 25.7], [0.65, 2.63, 25.72], [2.95, 1.27, 24.88], [2.96, 4.0, 24.87]], "largest_force_eV_per_A": 0.077}, "notes_on_the_results": {"warnings": ["The joined cell has rearranged, moving an atom of Ta in Ta₂O₅ by 1.4 Å, and another search could end elsewhere.", "The crystals have begun to react or mix, and the values include that. These atoms have lost at least half of their shortest bonds to their own crystal, and are bonded to the other: 1 O of Ta₂O₅ (from Ta to Al) and 1 O of Ta₂O₅ (from Ta to Ti)."]}, "run_times": ["structure search with the learned potential PET-MAD and D3 (66 atoms): 216 s on 16 vCPUs (AMD EPYC).", "r²SCAN+rVV10 potentials and edges of a bulk crystal in our DFT code (14 atoms): 9 s on 16 vCPUs (Intel Xeon).", "HSE06 band edges of a bulk crystal in our DFT code (14 atoms): 10 s on 16 vCPUs (AMD EPYC).", "r²SCAN+rVV10 relaxation of a slab in our DFT code, 5 runs (24 to 66 atoms): 43 to 391 s each on 16 vCPUs (AMD EPYC).", "r²SCAN+rVV10 single point of a slab in our DFT code, 5 runs (24 to 66 atoms): 32 to 314 s each on 16 vCPUs (AMD EPYC, Intel Xeon)."]}